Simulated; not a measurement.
{"material": "Fm-3m Pt(111) on Pnma SnSe(100)", "family": "metals on semiconductors and insulators", "design": {"substrate": "SnSe", "film": "Pt", "fit": 1}, "method": "One abrupt interface between two stoichiometric slabs in vacuum, at 0 K, with the film strained to the substrate. Indices are on the axes of each space group's standard setting. Each crystal was relaxed beforehand in r²SCAN+rVV10 in VASP. The learned potential PET-MAD ranked its faces and endings, and with D3 chose the arrangement, and but for magnetic metals and some other magnets set the film's thinning and inner displacements and each slab's far face, which DFT holds as they are. r²SCAN+rVV10 in our DFT code (PAW, 480 eV, dipole correction) relaxed up to 6 Å on each side of the interface, and the same atoms of each slab alone, for up to three pairs of endings. The values are those of the pair with the highest work of separation less the cost of its two cuts, which is the potential's less what the bare slabs gain in DFT. Band edges are those of the unstrained bulk crystals in HSE06, plus any spin–orbit shift from r²SCAN in VASP, lined up by the atoms' potentials in each slab's middle, and followed to the interface along any field there.", "check_against_measurements": {"summary": "The barriers were compared with published measurements on 249 pairs, whatever face was measured and with a pair's two barriers related by its measured gap, and were 0.45 eV off for electrons and 0.53 for holes (root mean square), with the largest misses on wide gaps. Their differences between two substrates under one metal beat predicting none, though for electrons only narrowly without the gaps of over 5 eV, but those between two metals on one substrate didn't: they were 0.44 eV off against 0.38, though 70% of those measured at 0.2 eV or more had the right sign. The works were compared with those of 62 pairs, mostly from liquid drops on ceramics or glass and then raised by 28% (the median by which the solid metals' calculated surface energies exceed their liquids' measured surface tensions), and were 0.76 J/m² too high on average, most of all on nitrides, SiC and diamond, and their differences were worse than predicting none (1.04 against 0.54 J/m²). The dipole is unchecked. Where two metals' barriers were calculated to differ by 0.65 eV or more, the measured difference was typically a third of that, so a ranking of metals is the calculation's, and may not hold in real contacts. The 25 electron barriers that were calculated at 0.6 eV or less, with 1.5 eV or more for holes, were 0.5 eV too low on average. About a fifth of the library was added after this comparison: most of its magnets, ordered alloys and semimetals, every crystal of over 24 atoms, and those with Pr, Nd or a noble gas. Eleven electron barriers with those metals, seven of them Cr's, were then 0.77 eV off, or 0.43 without Cr on BN, which was 2.2 eV too low. Three more were stopped unfinished.", "properties": {"electron barrier": {"bar": "missed, with an error in a change of substrate of 0.63 eV, against a bar of 0.40 and 1.31 for predicting no change", "least_change_taken_as_resolved": "0.65 eV"}, "hole barrier": {"bar": "missed, with an error in a change of substrate of 0.80 eV, against a bar of 0.40 and 1.71 for predicting no change", "least_change_taken_as_resolved": "0.8 eV"}}, "failed": {"a barrier's change between two metals on one substrate": "an error of 0.44 eV, against a bar of 0.40 and 0.38 for predicting no change", "work of separation": "an error in a change of 1.04 J/m², against a bar of 0.45 and 0.54 for predicting no change"}}, "known_limit": "Against measurements of liquid metals on crystals with a gap, this method's works of separation did worse than predicting no change. They are those of ideal, clean faces, and can be many times the measured ones, above all on diamond, SiC and nitrides.", "warnings": ["Nothing tests how far the two crystals would react in time, or whether this interface could be grown. Other faces, endings or oxygen contents can give very different values."], "caution": "Some of these results are doubtful; see the notes after them.", "substrate": {"formula": "SnSe", "space_group": "Pnma", "lattice_lengths_A": [11.486, 4.112, 4.608], "face": "(100)", "cells_in_the_ending": 1, "outer_planes_before_relaxing": "Sn, Se at 0.3 Å, Se at 2.7 Å", "on_the_relaxed_bare_face": "each element's outermost atom lies at a depth of 0.0 Å for Sn and 0.3 Å for Se", "hse06_gap_eV": 0.98, "r2scan_rvv10_gap_without_spin_orbit_coupling_eV": 0.84, "spin_orbit_coupling_included": true, "bare_ionisation_energy_eV": 4.73, "bare_electron_affinity_eV": 3.74}, "film": {"formula": "Pt", "space_group": "Fm-3m", "lattice_lengths_A": [3.935, 3.935, 3.935], "face": "(111)", "cells_in_the_ending": 1, "outer_planes_before_relaxing": "Pt, Pt at 2.3 Å", "note": "The lattice lengths are the unstrained crystal's, and the bare levels the strained film's.", "bare_work_function_eV": 5.73}, "fit": "6 cells of Pt(111) on 2 of SnSe(100), with [1-21] along [001], in 37.9 Å² and 68 atoms; the film is strained by −1.5% and −4.4% in the plane and +4.0% along its normal", "values": {"electron_barrier_eV": 0.34, "hole_barrier_eV": 0.65, "work_of_separation_J_per_m2": 1.58, "shortest_distance_across_A": 2.57, "interface_dipole_eV": 1.65}, "standard_errors": {}, "definitions": {"electron_barrier_eV": "The substrate's conduction edge less the Fermi level.", "hole_barrier_eV": "The Fermi level less the substrate's valence edge.", "work_of_separation_J_per_m2": "The energy to part the interface into two relaxed slabs, with the film still strained.", "shortest_distance_across_A": "The shortest distance between an atom of the substrate and one of the film.", "interface_dipole_eV": "How far joining raises the film's levels against the substrate's, from where a common vacuum level puts them."}, "search": ["the learned potential PET-MAD, with D3's dispersion, relaxed 32 placings, and has a work of separation of 1.56 J/m² for this one", "SnSe ends, before relaxing and in one cell of its face, in Sn, Se at 0.3 Å, Se at 2.7 Å"], "other_endings": [], "bonding": "shortest distance across 2.57 Å (Pt–Sn, the film's atom first); contacts within 1.17 times their covalent radii and 0.7 Å of both atoms' shortest: Pt–Sn 10.6 per nm² at 2.57–2.74 Å, Pt–Se 5.3 per nm² at 2.68 Å", "structure": {"cell_A": [[0.0, 4.608, 0.0], [-8.224, 0.0, 0.0], [0.0, 0.0, 48.0]], "symbols": "Sn Se Se Sn Sn Se Se Sn Sn Se Se Sn Sn Se Se Sn Sn Se Se Sn Sn Se Se Sn Sn Se Se Sn Sn Se Se Sn Pt Pt Pt Pt Pt Pt Pt Pt Pt Pt Pt Pt Pt Pt Pt Pt Pt Pt Pt Pt Pt Pt Pt Pt Pt Pt Pt Pt Pt Pt Pt Pt Pt Pt Pt Pt", "substrate_atoms": 32, "positions_from_the_learned_potential_A": [[-1.04, 4.13, 6.76], [-3.1, 2.27, 7.07], [-1.05, 4.58, 9.46], [-3.1, 1.81, 9.77], [-1.03, 2.87, 12.53], [-3.08, 0.09, 12.86], [-1.03, 2.39, 15.25], [-3.08, 0.56, 15.59], [-1.03, 4.04, 18.27], [-3.08, 2.22, 18.6], [-1.03, 4.52, 20.99], [-3.08, 1.74, 21.33], [-1.05, 2.94, 23.93], [-3.07, 0.11, 24.4], [-0.86, 2.46, 26.77], [-3.08, 0.74, 27.26], [-5.16, 4.13, 6.76], [-7.21, 2.27, 7.07], [-5.16, 4.58, 9.46], [-7.21, 1.81, 9.77], [-5.14, 2.87, 12.53], [-7.2, 0.09, 12.86], [-5.14, 2.39, 15.25], [-7.2, 0.56, 15.59], [-5.14, 4.04, 18.27], [-7.2, 2.22, 18.6], [-5.14, 4.52, 20.99], [-7.2, 1.74, 21.33], [-5.09, 2.94, 23.93], [-7.18, 0.12, 24.14], [-5.29, 2.46, 26.77], [-7.19, 0.52, 26.85], [-1.66, 1.71, 41.24], [-0.29, 0.94, 38.85], [-3.03, 2.47, 36.5], [-1.66, 1.68, 34.17], [-0.32, 0.89, 31.75], [-0.36, 2.38, 29.28], [-4.4, 1.71, 41.24], [-3.03, 0.94, 38.85], [-5.77, 2.47, 36.5], [-4.43, 1.68, 34.18], [-3.07, 0.88, 31.89], [-3.08, 2.38, 29.53], [-3.03, 4.02, 41.24], [-1.66, 3.24, 38.85], [-4.4, 0.16, 36.5], [-3.05, 3.98, 34.19], [-1.68, 3.19, 31.85], [-1.7, 0.06, 29.47], [-7.15, 1.71, 41.24], [-5.77, 0.94, 38.85], [-0.29, 2.47, 36.5], [-7.16, 1.68, 34.11], [-5.82, 0.88, 31.75], [-5.79, 2.38, 29.29], [-5.78, 4.02, 41.24], [-4.4, 3.24, 38.85], [-7.14, 0.16, 36.5], [-5.8, 3.98, 34.13], [-4.45, 3.19, 31.85], [-4.45, 0.06, 29.46], [-0.29, 4.02, 41.24], [-7.14, 3.24, 38.85], [-1.66, 0.16, 36.5], [-0.29, 3.98, 34.13], [-7.18, 3.17, 31.68], [-7.19, 0.07, 29.37]], "relaxed_positions_A": [[-1.04, 4.13, 6.76], [-3.1, 2.27, 7.07], [-1.05, 4.58, 9.46], [-3.1, 1.81, 9.77], [-1.03, 2.87, 12.53], [-3.08, 0.09, 12.86], [-1.03, 2.39, 15.25], [-3.08, 0.56, 15.59], [-1.03, 4.04, 18.27], [-3.08, 2.22, 18.6], [-1.03, 4.52, 20.99], [-3.08, 1.74, 21.33], [-1.07, 2.88, 23.92], [-3.08, 0.05, 24.44], [-0.85, 2.41, 26.72], [-3.08, 0.77, 27.34], [-5.16, 4.13, 6.76], [-7.21, 2.27, 7.07], [-5.16, 4.58, 9.46], [-7.21, 1.81, 9.77], [-5.14, 2.87, 12.53], [-7.2, 0.09, 12.86], [-5.14, 2.39, 15.25], [-7.2, 0.56, 15.59], [-5.14, 4.04, 18.27], [-7.2, 2.22, 18.6], [-5.14, 4.52, 20.99], [-7.2, 1.74, 21.33], [-5.08, 2.88, 23.92], [-7.19, 0.06, 24.15], [-5.3, 2.41, 26.72], [-7.19, 0.48, 26.84], [-1.69, 1.83, 41.27], [-0.31, 1.06, 38.88], [-3.06, 2.58, 36.53], [-1.67, 1.72, 34.23], [-0.32, 0.88, 31.79], [-0.36, 2.32, 29.35], [-4.43, 1.83, 41.27], [-3.06, 1.06, 38.88], [-5.8, 2.58, 36.53], [-4.45, 1.72, 34.23], [-3.06, 0.87, 31.95], [-3.07, 2.32, 29.59], [-3.06, 4.14, 41.27], [-1.69, 3.36, 38.88], [-4.43, 0.28, 36.53], [-3.06, 4.02, 34.24], [-1.68, 3.17, 31.91], [-1.7, -0.0, 29.52], [-7.17, 1.83, 41.27], [-5.8, 1.06, 38.88], [-0.31, 2.58, 36.53], [-7.17, 1.73, 34.13], [-5.81, 0.88, 31.79], [-5.79, 2.32, 29.35], [-5.8, 4.14, 41.27], [-4.43, 3.36, 38.88], [-7.17, 0.28, 36.53], [-5.82, 4.03, 34.17], [-4.45, 3.17, 31.91], [-4.45, -0.0, 29.52], [-0.32, 4.14, 41.27], [-7.17, 3.36, 38.88], [-1.68, 0.28, 36.53], [-0.3, 4.03, 34.17], [-7.18, 3.18, 31.7], [-7.19, 0.01, 29.36]], "largest_force_eV_per_A": 0.04}, "notes_on_the_results": {"warnings": ["Alone, the slab of Pt has rearranged, moving an atom of Pt by 1.4 Å. Its bare levels are that slab's, and the work is measured against it."]}, "run_times": ["structure search with the learned potential PET-MAD and D3 (68 atoms): 80 s on 16 vCPUs (AMD EPYC).", "r²SCAN+rVV10 potentials and edges of a bulk crystal in our DFT code (8 atoms): 18 s on 16 vCPUs (AMD EPYC).", "HSE06 band edges of a bulk crystal in our DFT code (8 atoms): 15 s on 16 vCPUs (AMD EPYC).", "r²SCAN+rVV10 relaxation of a slab in our DFT code, 3 runs (32 to 68 atoms): 46 to 156 s each on 16 vCPUs (AMD EPYC, Intel Xeon).", "r²SCAN+rVV10 single point of a slab in our DFT code, 3 runs (32 to 68 atoms): 38 to 424 s each on 16 vCPUs (AMD EPYC, Intel Xeon)."]}